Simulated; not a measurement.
{"formula": "Ta2PdS5", "space_group": "Cmcm", "property": "orbital make-up of the electronic states", "method": {"name": "r²SCAN+rVV10, with Löwdin's projections of the states", "program": "our DFT code", "known_error": "In our tests on 61 crystals, our DFT code and VASP agreed within 0.05 eV on a centre and 1 point on a share nine times in ten, but another choice of orbitals often changes a share by 10 to 60% of itself, and typically moves a centre by 0.1 eV, or by 0.3 for an early metal's d and 0.7 for a metal's p."}, "notes": ["Our DFT code projects the states on free atoms' orbitals, made orthogonal by Löwdin's method, and our own script averages over energy, so counts and shares are approximate.", "A shell's centre is the mean energy of the middle 80% of its filled states, over all its element's atoms, and its marks are the means around their 10% and 90% points. Its count includes its share of the bonds, so a formally empty shell has one too.", "Energies are from the Fermi level, and states are counted down to −12 eV, or −17 for Ta 5d and S 3p. A shell may have gaps between its marks, so its centre is a mean and needn't be a level. Weight in a distant band can pull a mark far out, and the centre too.", "Densities of states are of both spins, and are converged to about 5%, except beside narrow peaks and in dips. Those at the Fermi level are averaged over about 0.1 eV, so beside a steep edge they take in its tail.", "The rest of the states lies in shells that aren't named, such as most elements' outer s, or in no orbital, as between the atoms. Most metals' empty p shells aren't projected on, so their neighbours' counts and shares take in part of that weight.", "These states are calculated without spin–orbit coupling, which would split Ta 5d.", "The remaining notes are on the crystal's structure and ground state.", "The ground state's two gaps alone don't show whether spin–orbit coupling has inverted the bands."], "caution": "The crystal's structure or ground state is in some doubt; see the notes after the results.", "structure": {"cell": {"a": 3.464, "b": 12.511, "c": 15.234}, "sites": [["Pd", "4c", 0, 0.1662, 0.25], ["Ta", "8f", 0, 0.2931, 0.6072], ["S", "4c", 0, 0.8013, 0.25], ["S", "8f", 0, 0.0693, 0.1152], ["S", "8f", 0, 0.3368, 0.0568]], "relaxed_in": "r²SCAN+rVV10", "starting_structure": "a guess, made by putting other elements into another crystal's structure, and relaxing or resizing it with learned potentials"}, "values": {"filled_shells": {"Pd 4d": {"electrons_per_atom": 8.9, "centre_eV": -3.65, "lower_mark_eV": -5.8, "upper_mark_eV": -1.1}, "Ta 5d": {"electrons_per_atom": 3.6, "centre_eV": null, "lower_mark_eV": null, "upper_mark_eV": -1.6}, "S 3p": {"electrons_per_atom": 4.5, "centre_eV": -3.69, "lower_mark_eV": -6.0, "upper_mark_eV": -1.3}}, "states_at_the_fermi_level_per_eV_per_atom": 0.048, "mean_states_per_eV_per_atom_in_ranges_from_the_fermi_level": {"−1.5 to 0 eV": 0.42, "−0.3 to 0 eV": 0.082, "0 to 0.3 eV": 0.1, "0 to 1.5 eV": 0.35}, "shares_at_the_fermi_level_percent": {"Ta 5d": 48, "S 3p": 31, "Pd 4d": 16, "the rest": 5}, "states_at_the_fermi_level_per_eV_per_atom_of_its_element": {"Pd 4d": 0.063, "Ta 5d": 0.091, "S 3p": 0.024}}, "ground_state": {"method": "r²SCAN+rVV10", "program": "our DFT code", "energy_above_hull_meV_per_atom": 60, "magnetic_order": "none"}, "notes_on_the_results": {"notes": ["Part of Ta 5d lies far down, among the s bands, which pull its lower mark down to −10.5 eV, and can pull its centre too, which comes out at −4.31 eV, so neither is given as a value.", "Within 1.5 eV of the Fermi level the density of states, per eV and atom and averaged over about 0.1 eV, is highest (0.74) at the lower end of that range. Within 1.5 eV of the Fermi level it is lowest (0.046) at −0.05 eV.", "The remaining notes are on the crystal's structure and ground state.", "Another structure of this formula, one built by analogy with a form of Nb₂PdS₅, in space group C2/m, lies 57 meV per atom below the crystal.", "The ground state's bands, in r²SCAN+rVV10, touch or overlap only slightly, and that functional can close a real gap."]}, "run_times": {"this_property": ["Our DFT code, r²SCAN+rVV10 single point with density of states (16 atoms, 363 k-points, 2,000-point k-mesh for the density of states): 60 s on 16 vCPUs (AMD EPYC)."]}}